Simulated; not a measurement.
{"property": "how strain changes a point defect's energies", "host": "monoclinic ZrO2", "formula": "ZrO2", "defect": "C on a site of O paired with C on a site of O", "symbol": "C_O–C_O", "method": "Plane-wave PAW DFT, in a supercell of 144 sites with one k-point away from Γ, Gaussian smearing of 0.01 eV and no symmetry, at 0 K and without vibrations, dispersion or spin–orbit coupling. Each charge starts from its own lowest site, structure and spin, which a search of many sites, rebonded shapes and random moves had found in r²SCAN and HSE06, without strain and with an older build. HSE06 relaxed the atoms to 0.005 eV/Å without strain, and to 0.01 at each strain of the series. DD-r²SCAN and r²SCAN each moved the atoms again, without strain. Each method has its own lattice and elastic constants, and its cutoff's middle is 510 eV in HSE06, 570 eV in DD-r²SCAN and 570 eV in r²SCAN. DD-r²SCAN is a dielectric-dependent global hybrid on r²SCAN, whose 20.6% of exact exchange is the inverse of r²SCAN's optical permittivity. Each relaxed cell was searched for lower electronic states, with an open shell's net spin held. A strained one starts from the unstrained structure and magnetic order, so another form may come lower under strain. Dipoles come from the stress less the perfect supercell's, averaged over the defect's own symmetry. Charged formation energies have Kumagai and Oba's correction, with r²SCAN's static permittivity and its slope in the strain. Their dipoles take the band edge's own slope, in place of the program's estimated offset.", "known_error": "Against measurements, and as a share of their mean size, HSE06 missed the volumes of 12 dopants in Si, Ge, GaAs and diamond by 20% on average, the pressure shifts of 16 levels in Si, Ge, GaAs and InP by 19%, and the traceless dipoles of 6 defects in Si and diamond by 26%, with every clear sign right. Most of those levels' shifts are largely the band's own. No other host was checked, and so no oxide or nitride.", "definitions": "Strain and stress are positive in tension. The conventional cell's a lies along x and its b in the plane of x and y, and tensors are listed as xx, yy, zz, yz, xz and xy. The elastic dipole is minus the formation energy's slope in the strain, with the atoms' chemical potentials fixed. The relaxation volume is that energy's slope in the pressure, where 1 Å³ is 6.24 meV/GPa. It's the crystal's change of volume at a fixed number of sites. An atom's listed neighbours are only its nearest, and may leave out bonds that are over about a tenth longer. A charged defect's values depend on where its electrons go, and have the Fermi level tied to the valence band's top unless they name the conduction band. Where a strain splits either edge, dipoles and slopes take its mean, while the series takes the highest valence state and the lowest conduction one. Under biaxial strain the crystal is a film on the named plane with a free face, and under uniaxial stress a bar along the named direction with free sides, both by linear elasticity. The values hold only for the printed form and its copies under the host's symmetry. Any form on an unlike site or along an unlike bond wasn't strained, though it can lie close in energy and have slopes of the other sign.", "notes": ["By the search it can also take the charge -4, -2, +4, +6 and +8, at which it wasn't strained.", "All the methods share a supercell and k-point that needn't have the host's symmetry. Where an unpaired electron has nearly equal orbitals to choose from, that can pick one or turn the dipole."], "host_crystal": {"space_group": "P2_1/c", "a_b_c_Å": {"HSE06": [5.15, 5.197, 5.323], "DD-r²SCAN": [5.135, 5.199, 5.305], "r²SCAN": [5.153, 5.225, 5.33]}, "β_in_HSE06_degrees": 99.6, "volume_per_atom_Å3": {"HSE06": 11.71, "DD-r²SCAN": 11.65, "r²SCAN": 11.8}, "bulk_modulus_GPa": {"HSE06": 203, "DD-r²SCAN": 185, "r²SCAN": 176}, "elastic_constants_in_HSE06_GPa": {"C11": 344, "C12": 177, "C13": 107, "C15": 45, "C22": 393, "C23": 170, "C25": -6, "C33": 293, "C35": 1, "C44": 87, "C46": -10, "C55": 92, "C66": 130}, "band_gap_eV": {"HSE06": 5.3, "DD-r²SCAN": 6.02, "r²SCAN": 4.15}, "gap_under_pressure_meV_per_GPa": {"HSE06": -3.6, "DD-r²SCAN": 1.9, "r²SCAN": 0.8}, "dipole_to_add_per_unit_charge_for_the_conduction_band_in_HSE06_eV": [0.1, 3.7, -3.5, 0.0, -2.1, 0.0]}, "states": [{"charge": 2, "net_spin_μB": 0, "structure_in_HSE06": {"point_group_within_0.1_Å": "1", "in_words": "One C lies between the sites, with 1 C at 1.24 Å. One C has 1 C at 1.24 Å and 1 Zr at 2.37 Å, and lies 0.95 Å from a site of O, which in the perfect crystal has 3 neighbours at a mean 2.08 Å. A site of O, which in the perfect crystal has 3 neighbours at a mean 2.08 Å, is empty, with 3 Zr at 2.16 to 2.33 Å from its middle. The host's other largest moves are Zr by 0.38 Å.", "nearest_atoms_Å": ["C 0.10 -0.99 0.46", "C -0.12 0.17 0.08", "Zr -1.17 2.36 0.17", "Zr -0.69 0.04 -2.58", "Zr 2.16 -0.24 -0.43"]}, "Bader_charges_and_volumes_in_HSE06": "C -0.69 e and 12.4 Å³; C -0.67 e and 12.3 Å³; the perfect host's O -1.36 e and 12.7 Å³; the perfect host's Zr +2.73 e and 9.8 Å³", "elastic_dipole_eV": {"HSE06": [4.6, 6.4, 5.1, 1.6, 1.1, 3.3], "DD-r²SCAN": [3.7, 6.6, 2.7, 1.5, 1.6, 3.4], "r²SCAN": [3.8, 6.2, 2.8, 1.5, 1.4, 3.3]}, "relaxation_volume_Å3": {"HSE06": 3.8, "DD-r²SCAN": 2.4, "r²SCAN": 2.7}, "relaxation_volume_with_the_Fermi_level_at_the_conduction_band_Å3": {"HSE06": 2.7, "DD-r²SCAN": 3.0, "r²SCAN": 2.9}, "slopes_of_the_formation_energy": {"meV_per_%_of_biaxial_strain": {"(0 0 1)": {"HSE06": -57, "DD-r²SCAN": -70, "r²SCAN": -66}}, "meV_per_%_of_strain_under_uniaxial_stress": {"[1 0 0]": {"HSE06": -8, "DD-r²SCAN": 2, "r²SCAN": -3}}}}, {"charge": 1, "net_spin_μB": 1, "structure_in_HSE06": {"point_group_within_0.04_Å": "1", "in_words": "One C lies between the sites, with 1 C at 1.29 Å and 1 Zr at 2.33 Å. One C has 1 C at 1.29 Å and 2 Zr at 2.24 to 2.35 Å, and lies 0.85 Å from a site of O, which in the perfect crystal has 3 neighbours at a mean 2.08 Å. A site of O, which in the perfect crystal has 3 neighbours at a mean 2.08 Å, is empty, with 3 Zr at 2.09 to 2.27 Å from its middle. The largest moments, in μB, are 0.23 on Zr, 0.19 on C and 0.19 on C.", "nearest_atoms_Å": ["C 0.16 -1.02 0.44", "C -0.17 0.17 0.08", "Zr -1.15 2.33 0.18", "Zr -0.67 0.08 -2.54", "Zr 2.08 -0.20 -0.35", "Zr -1.23 -2.90 0.11"]}, "Bader_charges_and_volumes_in_HSE06": "C -0.88 e and 12.9 Å³; C -0.82 e and 12.6 Å³", "elastic_dipole_eV": {"HSE06": [4.9, 2.4, 1.8, 2.5, 0.5, 3.4], "DD-r²SCAN": [4.8, 2.4, 0.9, 2.4, 0.9, 3.5], "r²SCAN": [4.8, 2.2, 1.2, 2.3, 0.7, 3.4]}, "relaxation_volume_Å3": {"HSE06": 2.4, "DD-r²SCAN": 2.0, "r²SCAN": 2.3}, "relaxation_volume_with_the_Fermi_level_at_the_conduction_band_Å3": {"HSE06": 1.8, "DD-r²SCAN": 2.3, "r²SCAN": 2.4}, "slopes_of_the_formation_energy": {"meV_per_%_of_biaxial_strain": {"(0 0 1)": {"HSE06": -54, "DD-r²SCAN": -60, "r²SCAN": -56}}, "meV_per_%_of_strain_under_uniaxial_stress": {"[1 0 0]": {"HSE06": -34, "DD-r²SCAN": -32, "r²SCAN": -34}}}}, {"charge": 0, "net_spin_μB": 0, "structure_in_HSE06": {"point_group_within_0.1_Å": "1", "in_words": "One C has 1 C at 1.37 Å and 2 Zr at 2.17 to 2.19 Å, and lies 0.51 Å from a site of O, which in the perfect crystal has 3 neighbours at a mean 2.08 Å. One C has 1 C at 1.37 Å and 2 Zr at 2.15 to 2.16 Å, and lies 0.70 Å from a site of O, which in the perfect crystal has 4 neighbours at a mean 2.21 Å. The host's other largest moves are Zr by 0.34 Å and Zr by 0.32 Å.", "nearest_atoms_Å": ["C -0.58 -0.22 -0.30", "C 0.59 0.19 0.28", "Zr 0.21 1.48 -1.40", "Zr -0.45 -1.01 1.74"]}, "Bader_charges_and_volumes_in_HSE06": "C -0.94 e and 13.7 Å³; C -1.17 e and 13.3 Å³", "elastic_dipole_eV": {"HSE06": [3.7, 13.6, 14.6, -5.7, -4.1, 1.1], "DD-r²SCAN": [3.7, 14.4, 14.2, -6.1, -4.1, 1.2], "r²SCAN": [3.5, 13.6, 13.2, -5.7, -3.8, 1.0]}, "relaxation_volume_Å3": {"HSE06": 8.6, "DD-r²SCAN": 9.4, "r²SCAN": 9.2}, "slopes_of_the_formation_energy": {"meV_per_%_of_biaxial_strain": {"(0 0 1)": {"HSE06": -53, "DD-r²SCAN": -52, "r²SCAN": -51}}, "meV_per_%_of_strain_under_uniaxial_stress": {"[1 0 0]": {"HSE06": 16, "DD-r²SCAN": 8, "r²SCAN": 8}}}}], "levels": [{"transition": "(+2/+1)", "above_the_valence_band_eV": {"HSE06": 3.54, "DD-r²SCAN": 3.9, "r²SCAN": 2.75}, "growth_of_its_distance_from_the_valence_band_meV_per_GPa": {"HSE06": -9, "DD-r²SCAN": -2, "r²SCAN": -2}, "growth_of_its_distance_from_the_conduction_band_meV_per_GPa": {"HSE06": 6, "DD-r²SCAN": 4, "r²SCAN": 3}}, {"transition": "(+1/0)", "notes": ["These charges' lowest forms are different centres, on unlike sites, along unlike axes or with their parts exchanged. So this level and its shifts hold only if the defect can move from one to the other."], "above_the_valence_band_eV": {"HSE06": 3.68, "DD-r²SCAN": 4.18, "r²SCAN": 3.04}, "growth_of_its_distance_from_the_valence_band_meV_per_GPa": {"HSE06": 39, "DD-r²SCAN": 46, "r²SCAN": 43}, "growth_of_its_distance_from_the_conduction_band_meV_per_GPa": {"HSE06": -43, "DD-r²SCAN": -44, "r²SCAN": -43}}], "agreement_of_the_methods": "Each of the defect's volumes and slopes has 3 methods. Of the 14 that aren't close to zero, they agree on every sign, and their range is a median 15% of the largest size. They agree on the order of the charges' volumes.", "series_in_HSE06": {"hydrostatic_pressure": {"volume_change_%": [-1.5, 0.0, 1.5], "pressure_GPa": [2.91, 0.0, -3.05], "band_gap_eV": [5.294, 5.296, 5.311], "charge_+2": {"change_in_formation_energy_meV": [54, 0, -93], "the_same_at_the_conduction_band_meV": [49, 0, -64], "mean_distance_from_C_to_its_1_nearest_C_Å": [1.24, 1.241, 1.242]}, "charge_+1": {"change_in_formation_energy_meV": [36, 0, -56], "the_same_at_the_conduction_band_meV": [34, 0, -41], "mean_distance_from_C_to_its_1_nearest_C_Å": [1.287, 1.288, 1.288]}, "charge_0": {"change_in_formation_energy_meV": [154, 0, -170], "mean_distance_from_C_to_its_1_nearest_C_Å": [1.366, 1.367, 1.368]}, "(+2/+1)_above_the_valence_band_eV": [3.52, 3.538, 3.575], "(+1/0)_between_different_centres_above_the_valence_band_eV": [3.8, 3.682, 3.569], "notes": ["At +1.5%, the two levels of the charge +1 are in reverse order, so these forms give it no stable range there, though another of its centres might."]}, "biaxial_strain_on_(0 0 1)": {"strain_%": [-2.0, -1.0, 0.0, 1.0, 2.0], "stress_GPa": [-8.19, -4.09, 0.0, 3.97, 7.74], "volume_change_per_unit_strain": 1.05, "band_gap_eV": [5.553, 5.396, 5.296, 5.226, 5.17], "rise_of_the_valence_top_beyond_its_mean_slope_meV": [-42, -12, 0, -10, -36], "charge_+2": {"change_in_formation_energy_meV": [49, 36, 0, -75, -182], "the_same_at_the_conduction_band_meV": [563, 235, 0, -215, -434], "mean_distance_from_C_to_its_1_nearest_C_Å": [1.238, 1.24, 1.241, 1.243, 1.244]}, "charge_+1": {"change_in_formation_energy_meV": [86, 45, 0, -63, -142], "the_same_at_the_conduction_band_meV": [343, 145, 0, -133, -269], "mean_distance_from_C_to_its_1_nearest_C_Å": [1.282, 1.285, 1.288, 1.29, 1.291]}, "charge_0": {"change_in_formation_energy_meV": [36, 41, 0, -60, -133], "mean_distance_from_C_to_its_1_nearest_C_Å": [1.361, 1.364, 1.367, 1.369, 1.37]}, "(+2/+1)_above_the_valence_band_eV": [3.574, 3.547, 3.538, 3.55, 3.577], "(+1/0)_between_different_centres_above_the_valence_band_eV": [3.633, 3.678, 3.682, 3.685, 3.692]}, "uniaxial_stress_along_[1 0 0]": {"strain_%": [-1.0, 0.0, 1.0], "stress_GPa": [-2.3, 0.0, 2.43], "volume_change_per_unit_strain": 0.47, "band_gap_eV": [5.296, 5.296, 5.285], "charge_+2": {"change_in_formation_energy_meV": [4, 0, -16], "the_same_at_the_conduction_band_meV": [4, 0, -38], "mean_distance_from_C_to_its_1_nearest_C_Å": [1.241, 1.241, 1.241]}, "charge_+1": {"change_in_formation_energy_meV": [32, 0, -39], "the_same_at_the_conduction_band_meV": [32, 0, -50], "mean_distance_from_C_to_its_1_nearest_C_Å": [1.287, 1.288, 1.288]}, "charge_0": {"change_in_formation_energy_meV": [-17, 0, 14], "mean_distance_from_C_to_its_1_nearest_C_Å": [1.366, 1.367, 1.368]}, "(+2/+1)_above_the_valence_band_eV": [3.566, 3.538, 3.515], "(+1/0)_between_different_centres_above_the_valence_band_eV": [3.633, 3.682, 3.735]}}, "run_times": ["HSE06 relaxation and search for lower states of the perfect supercell, in the DFT code (144 atoms): 37 s on one H200.", "HSE06 relaxation and search for lower states, in the DFT code, 3 runs (144 atoms): 38 to 43 s each on one H100.", "HSE06 relaxations and searches for lower states under strain of the perfect supercell, in the DFT code, 2 runs (144 atoms): 54 to 107 s each on one H100.", "HSE06 relaxations and searches for lower states under strain of the perfect supercell, in the DFT code (144 atoms): 51 s on one H200.", "HSE06 relaxations and searches for lower states under strain, in the DFT code, 3 runs (144 atoms): 234 to 340 s each on one H100.", "DD-r²SCAN relaxation and search for lower states of the perfect supercell, in the DFT code (144 atoms): 49 s on one H200.", "DD-r²SCAN relaxation and search for lower states, in the DFT code, 3 runs (144 atoms): 47 to 58 s each on one H100.", "r²SCAN relaxation and search for lower states of the perfect supercell, in the DFT code (144 atoms): 147 s on 8 vCPUs (AMD EPYC).", "r²SCAN relaxation and search for lower states, in the DFT code, 3 runs (144 atoms): 807 to 1,998 s each on 8 vCPUs (Intel Xeon)."]}